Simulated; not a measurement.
{"formula": "Ru2PdGa3", "space_group": "Cmmm", "property": "Bader charges", "method": {"name": "r²SCAN, with Bader's analysis of the density", "program": "our DFT code", "known_error": "In our tests on over 100 crystals, our DFT code's and VASP's mean charges of an element differed by 0.01 e in the median, and by about 0.3 e at most, in perchlorates, where our DFT code's match a calculation with all the electrons."}, "notes": ["A Bader charge is not an oxidation state: in a salt it's usually smaller, and in an alloy it also counts how the atoms share the space.", "Our own script averages the atoms' charges, and gives any maximum of the density on a bond between two like atoms of a non-metal or metalloid to those atoms.", "Electrons between the atoms, as in an electride, count as an atom's unless the density has a maximum there."], "caution": "The crystal's structure or ground state is in some doubt; see the notes after the results.", "values": {"mean_charges_e": {"Ru": -0.6, "Pd": -0.55, "Ga": 0.58}, "mean_basin_volumes_Å3": {"Ru": 16.5, "Pd": 16.1, "Ga": 11.1}}, "structure": {"cell": {"a": 4.194, "b": 12.764, "c": 3.074}, "sites": [["Ru", "4i", 0, 0.3399, 0], ["Pd", "2a", 0, 0, 0], ["Ga", "2c", 0.5, 0, 0.5], ["Ga", "4j", 0, 0.1742, 0.5]], "relaxed_in": "r²SCAN", "starting_structure": "a guess, made by putting other elements into another crystal's structure, and relaxing or resizing it with learned potentials"}, "ground_state": {"method": "r²SCAN", "program": "our DFT code", "energy_above_hull_meV_per_atom": 0, "magnetic_order": "none"}, "notes_on_the_results": {"notes": ["The remaining notes are on the crystal's structure and ground state.", "Learned potentials relaxed some other structures of this formula and put them higher, and DFT didn't calculate them, so one may still be lower."]}, "run_times": {"this_property": ["Our DFT code, r²SCAN single point with Bader charges (6 atoms, 1,080 k-points): 22 s on 4 vCPUs (AMD EPYC)."]}}